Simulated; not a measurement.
{"series": "Diffusion of the Co vacancy along interfaces of CoSi (B20)", "what_changes": "the liner or cap", "about": "These values are gathered from the members' own records, and the series may have further members that aren't given here. A pair of members is compared in the methods that have both. The methods disagree on it if two put it in opposite orders, each by more than any stated margin, and it's otherwise too close to tell if one is within that margin. Signs are counted likewise. A percentage is null where the mean size is within the margin. Agreement between methods doesn't show that they're right.", "quantities": [{"quantity": "migration barrier in the easiest direction, in eV", "methods_and_checks": [{"for": ["coincidence interface of B20 CoSi(001) with N-terminated TiN(111)", "coincidence interface of B20 CoSi(001) with Ru(0001)", "coincidence interface of B20 CoSi(001) with Ta-terminated WC-type TaN(0001)", "coincidence interface of B20 CoSi(001) with Ti(0001)", "coincidence interface of B20 CoSi(001) with Ti-terminated TiN(111)", "coincidence interface of B20 CoSi(001) with TiN(001)", "coincidence interface of B20 CoSi(001) with bcc Ta(110)"], "about": "r²SCAN forms and saddles in the DFT code, from a learned potential's search, with the other methods as single points on those structures, scaled to their own lattices. They're at 0 K, with one defect in a small periodic cell. Each migration barrier counts from the lowest state in its own cell, so an interface that binds the mover can have a higher one than the crystal and still carry more. A migration barrier leaves out the cost of forming the defect. Antisites weren't sought beside a guest, while one of the host's own defects stands for any small group that was found with that atom less or more. Guests weren't tried inside the liner or cap. This sort missed its lab check, of activation energies along wires' interfaces. Differences between liners or caps were off by 0.39 eV, or 128% of their measured size. Real liners and caps are often amorphous, and ours are crystals."}, {"for": ["coincidence interface of B20 CoSi(001) with two sheets of graphene"], "about": "r²SCAN+rVV10 forms and saddles in the DFT code, from a learned potential's search, with the other methods as single points on those structures, scaled to their own lattices. They're at 0 K, with one defect in a small periodic cell. Each migration barrier counts from the lowest state in its own cell, so an interface that binds the mover can have a higher one than the crystal and still carry more. A migration barrier leaves out the cost of forming the defect. Antisites weren't sought beside a guest, while one of the host's own defects stands for any small group that was found with that atom less or more. Guests weren't tried inside the liner or cap. This sort missed its lab check, of activation energies along wires' interfaces. Differences between liners or caps were off by 0.39 eV, or 128% of their measured size. Real liners and caps are often amorphous, and ours are crystals."}], "members": [{"member": "coincidence interface of B20 CoSi(001) with N-terminated TiN(111)", "note": "For the Co vacancy, at the interface: in r²SCAN, the cell without the defect is magnetic, which may be an artefact. For the Co vacancy, at the interface: the final single point at its lowest form is magnetic, which lowers it by 0.67 eV in r²SCAN, and it wasn't relaxed in that state. For the Co vacancy, at the interface: the final single point at its highest point along [100] is magnetic, which lowers it by 0.56 eV in r²SCAN, and it wasn't relaxed in that state. r²SCAN gives CoSi moments here that are probably that functional's error, and which have moved its values at such interfaces by up to about 30%. So the other methods are the better guide.", "r²SCAN": 2.12, "PBEsol": 2.03, "RPBE": 1.78}, {"member": "coincidence interface of B20 CoSi(001) with Ru(0001)", "note": "For the Co vacancy, at the interface: in r²SCAN, the cell without the defect is magnetic, which may be an artefact. For the Co vacancy, at the interface: the final single point at its lowest form is magnetic, which lowers it by 0.28 eV in r²SCAN, and it wasn't relaxed in that state. For the Co vacancy, at the interface: the final single point at its highest point along [100] is magnetic, which lowers it by 0.37 eV in r²SCAN, and it wasn't relaxed in that state. r²SCAN gives CoSi moments here that are probably that functional's error, and which have moved its values at such interfaces by up to about 30%. So the other methods are the better guide.", "r²SCAN": 2.39, "PBEsol": 2.6, "RPBE": 2.27}, {"member": "coincidence interface of B20 CoSi(001) with Ta-terminated WC-type TaN(0001)", "note": "For the Co vacancy, at the interface: in r²SCAN, the cell without the defect is magnetic, which may be an artefact. For the Co vacancy, at the interface: the final single point at its lowest form is magnetic, which lowers it by 0.27 eV in r²SCAN, and it wasn't relaxed in that state. For the Co vacancy, at the interface: the final single point at its highest point along [100] is magnetic, which lowers it by 0.47 eV in r²SCAN, and it wasn't relaxed in that state. r²SCAN gives CoSi moments here that are probably that functional's error, and which have moved its values at such interfaces by up to about 30%. So the other methods are the better guide.", "r²SCAN": 2.79, "PBEsol": 3.02, "RPBE": 2.61}, {"member": "coincidence interface of B20 CoSi(001) with Ti(0001)", "note": "For the Co vacancy, at the interface: the host can rebuild around it into a structure that is 0.66 eV lower in r²SCAN, at the relaxations' settings. That was set aside, so its forms here are only metastable, and a route through rebuilt ones might have a lower top. For the Co vacancy, at the interface: in r²SCAN, the cell without the defect is magnetic, which may be an artefact. For the Co vacancy, at the interface: the final single point at its lowest form is magnetic, which lowers it by 0.19 eV in r²SCAN, and it wasn't relaxed in that state. For the Co vacancy, at the interface: the final single point at its highest point along [100] is magnetic, which lowers it by 0.19 eV in r²SCAN, and it wasn't relaxed in that state. r²SCAN gives CoSi moments here that are probably that functional's error, and which have moved its values at such interfaces by up to about 30%. So the other methods are the better guide.", "r²SCAN": 2.57, "PBEsol": 2.61, "RPBE": 2.37}, {"member": "coincidence interface of B20 CoSi(001) with Ti-terminated TiN(111)", "note": "For the Co vacancy, at the interface: in r²SCAN, the cell without the defect is magnetic, which may be an artefact. For the Co vacancy, at the interface: the final single point at its lowest form is magnetic, which lowers it by 0.21 eV in r²SCAN, and it wasn't relaxed in that state. For the Co vacancy, at the interface: the final single point at its highest point along [100] is magnetic, which lowers it by 0.25 eV in r²SCAN, and it wasn't relaxed in that state. r²SCAN gives CoSi moments here that are probably that functional's error, and which have moved its values at such interfaces by up to about 30%. So the other methods are the better guide.", "r²SCAN": 2.77, "PBEsol": 2.83, "RPBE": 2.49}, {"member": "coincidence interface of B20 CoSi(001) with TiN(001)", "note": "For the Co vacancy, at the interface: at its highest point along [100] the two sides have sheared by 0.4 Å, which one defect couldn't do to a wide interface, so that barrier may depend on the cell's width. For the Co vacancy, at the interface: in r²SCAN, the cell without the defect is magnetic, which may be an artefact. For the Co vacancy, at the interface: the final single point at its lowest form is magnetic, which lowers it by 0.14 eV in r²SCAN, and it wasn't relaxed in that state. For the Co vacancy, at the interface: the final single point at its highest point along [100] is magnetic, which lowers it by 0.17 eV in r²SCAN, and it wasn't relaxed in that state. r²SCAN gives CoSi moments here that are probably that functional's error, and which have moved its values at such interfaces by up to about 30%. So the other methods are the better guide.", "r²SCAN": 2.29, "PBEsol": 1.89, "RPBE": 1.85}, {"member": "coincidence interface of B20 CoSi(001) with bcc Ta(110)", "note": "For the Co vacancy, at the interface: in r²SCAN, the cell without the defect is magnetic, which may be an artefact. For the Co vacancy, at the interface: the final single point at its lowest form is magnetic, which lowers it by 0.11 eV in r²SCAN, and it wasn't relaxed in that state. For the Co vacancy, at the interface: the final single point at its highest point along [100] is magnetic, which lowers it by 0.31 eV in r²SCAN, and it wasn't relaxed in that state. r²SCAN gives CoSi moments here that are probably that functional's error, and which have moved its values at such interfaces by up to about 30%. So the other methods are the better guide.", "r²SCAN": 3.0, "PBEsol": 3.15, "RPBE": 2.75}, {"member": "coincidence interface of B20 CoSi(001) with two sheets of graphene", "note": "For the Co vacancy, at the interface: in r²SCAN+rVV10, the cell without the defect is magnetic, which may be an artefact. For the Co vacancy, at the interface: the final single point at its lowest form is magnetic, which lowers it by 0.63 eV in r²SCAN+rVV10, and it wasn't relaxed in that state. For the Co vacancy, at the interface: in RPBE+D4, the program warns that its dispersion energy at its highest point along [100] may not compare with other structures'. For the Co vacancy, at the interface: the final single point at its highest point along [100] is magnetic, which lowers it by 0.61 eV in r²SCAN+rVV10, and it wasn't relaxed in that state. r²SCAN gives CoSi moments here that are probably that functional's error, and which have moved its values at such interfaces by up to about 30%. So the other methods are the better guide.", "r²SCAN+rVV10": 1.88, "rev-vdW-DF2": 1.76, "RPBE+D4": 2.09}], "agreement": {"margin": 0.05, "all methods": {"on_each_member's_sign": {"agree": 8, "disagree": 0}, "on_each_pair's_order": {"agree": 18, "disagree": 1, "too_close_to_tell": 2}}, "PBEsol against r²SCAN": {"on_each_member's_sign": {"agree": 7, "disagree": 0}, "on_each_pair's_order": {"agree": 18, "disagree": 1, "too_close_to_tell": 2}, "mean_difference": 0.0286, "mean_absolute_difference_as_percent_of_the_mean_size": 6.6, "mean_absolute_difference_in_changes_between_members_as_percent_of_their_mean_size": 64.7}, "RPBE against r²SCAN": {"on_each_member's_sign": {"agree": 7, "disagree": 0}, "on_each_pair's_order": {"agree": 20, "disagree": 0, "too_close_to_tell": 1}, "mean_difference": -0.259, "mean_absolute_difference_as_percent_of_the_mean_size": 10.1, "mean_absolute_difference_in_changes_between_members_as_percent_of_their_mean_size": 33.8}}}, {"quantity": "segregation energy of the lowest state, in eV (negative where it's bound)", "methods_and_checks": [{"for": ["coincidence interface of B20 CoSi(001) with N-terminated TiN(111)", "coincidence interface of B20 CoSi(001) with Ru(0001)", "coincidence interface of B20 CoSi(001) with Ta-terminated WC-type TaN(0001)", "coincidence interface of B20 CoSi(001) with Ti(0001)", "coincidence interface of B20 CoSi(001) with Ti-terminated TiN(111)", "coincidence interface of B20 CoSi(001) with TiN(001)", "coincidence interface of B20 CoSi(001) with bcc Ta(110)"], "about": "r²SCAN forms and saddles in the DFT code, from a learned potential's search, with the other methods as single points on those structures, scaled to their own lattices. They're at 0 K, with one defect in a small periodic cell. Each migration barrier counts from the lowest state in its own cell, so an interface that binds the mover can have a higher one than the crystal and still carry more. A migration barrier leaves out the cost of forming the defect. Antisites weren't sought beside a guest, while one of the host's own defects stands for any small group that was found with that atom less or more. Guests weren't tried inside the liner or cap. This sort missed its lab check, of activation energies along wires' interfaces. Differences between liners or caps were off by 0.39 eV, or 128% of their measured size. Real liners and caps are often amorphous, and ours are crystals. "}, {"for": ["coincidence interface of B20 CoSi(001) with two sheets of graphene"], "about": "r²SCAN+rVV10 forms and saddles in the DFT code, from a learned potential's search, with the other methods as single points on those structures, scaled to their own lattices. They're at 0 K, with one defect in a small periodic cell. Each migration barrier counts from the lowest state in its own cell, so an interface that binds the mover can have a higher one than the crystal and still carry more. A migration barrier leaves out the cost of forming the defect. Antisites weren't sought beside a guest, while one of the host's own defects stands for any small group that was found with that atom less or more. Guests weren't tried inside the liner or cap. This sort missed its lab check, of activation energies along wires' interfaces. Differences between liners or caps were off by 0.39 eV, or 128% of their measured size. Real liners and caps are often amorphous, and ours are crystals. "}], "members": [{"member": "coincidence interface of B20 CoSi(001) with N-terminated TiN(111)", "note": "For the Co vacancy, at the interface: in r²SCAN, the cell without the defect is magnetic, which may be an artefact. For the Co vacancy, at the interface: the final single point at its lowest form is magnetic, which lowers it by 0.67 eV in r²SCAN, and it wasn't relaxed in that state. For the Co vacancy, at the interface: the final single point at its highest point along [100] is magnetic, which lowers it by 0.56 eV in r²SCAN, and it wasn't relaxed in that state. For the Co vacancy, in the perfect crystal: the final single point at its highest point in any direction may be in another electronic state than the one that was relaxed, or differ by its mesh. Its largest force is 0.56 eV/Å. r²SCAN gives CoSi moments here that are probably that functional's error, and which have moved its values at such interfaces by up to about 30%. So the other methods are the better guide.", "r²SCAN": -0.82, "PBEsol": -0.82, "RPBE": -0.75}, {"member": "coincidence interface of B20 CoSi(001) with Ru(0001)", "note": "For the Co vacancy, at the interface: in r²SCAN, the cell without the defect is magnetic, which may be an artefact. For the Co vacancy, at the interface: the final single point at its lowest form is magnetic, which lowers it by 0.28 eV in r²SCAN, and it wasn't relaxed in that state. For the Co vacancy, at the interface: the final single point at its highest point along [100] is magnetic, which lowers it by 0.37 eV in r²SCAN, and it wasn't relaxed in that state. For the Co vacancy, in the perfect crystal: the final single point at its highest point in any direction may be in another electronic state than the one that was relaxed, or differ by its mesh. Its largest force is 0.56 eV/Å. r²SCAN gives CoSi moments here that are probably that functional's error, and which have moved its values at such interfaces by up to about 30%. So the other methods are the better guide.", "r²SCAN": -0.66, "PBEsol": -0.69, "RPBE": -0.64}, {"member": "coincidence interface of B20 CoSi(001) with Ta-terminated WC-type TaN(0001)", "note": "For the Co vacancy, at the interface: in r²SCAN, the cell without the defect is magnetic, which may be an artefact. For the Co vacancy, at the interface: the final single point at its lowest form is magnetic, which lowers it by 0.27 eV in r²SCAN, and it wasn't relaxed in that state. For the Co vacancy, at the interface: the final single point at its highest point along [100] is magnetic, which lowers it by 0.47 eV in r²SCAN, and it wasn't relaxed in that state. For the Co vacancy, in the perfect crystal: the final single point at its highest point in any direction may be in another electronic state than the one that was relaxed, or differ by its mesh. Its largest force is 0.56 eV/Å. r²SCAN gives CoSi moments here that are probably that functional's error, and which have moved its values at such interfaces by up to about 30%. So the other methods are the better guide.", "r²SCAN": -0.38, "PBEsol": -0.45, "RPBE": -0.34}, {"member": "coincidence interface of B20 CoSi(001) with Ti(0001)", "note": "For the Co vacancy, at the interface: the host can rebuild around it into a structure that is 0.66 eV lower in r²SCAN, at the relaxations' settings. That was set aside, so its forms here are only metastable, and a route through rebuilt ones might have a lower top. For the Co vacancy, at the interface: in r²SCAN, the cell without the defect is magnetic, which may be an artefact. For the Co vacancy, at the interface: the final single point at its lowest form is magnetic, which lowers it by 0.19 eV in r²SCAN, and it wasn't relaxed in that state. For the Co vacancy, at the interface: the final single point at its highest point along [100] is magnetic, which lowers it by 0.19 eV in r²SCAN, and it wasn't relaxed in that state. For the Co vacancy, in the perfect crystal: the final single point at its highest point in any direction may be in another electronic state than the one that was relaxed, or differ by its mesh. Its largest force is 0.56 eV/Å. r²SCAN gives CoSi moments here that are probably that functional's error, and which have moved its values at such interfaces by up to about 30%. So the other methods are the better guide.", "r²SCAN": -0.32, "PBEsol": -0.41, "RPBE": -0.33}, {"member": "coincidence interface of B20 CoSi(001) with Ti-terminated TiN(111)", "note": "For the Co vacancy, at the interface: in r²SCAN, the cell without the defect is magnetic, which may be an artefact. For the Co vacancy, at the interface: the final single point at its lowest form is magnetic, which lowers it by 0.21 eV in r²SCAN, and it wasn't relaxed in that state. For the Co vacancy, at the interface: the final single point at its highest point along [100] is magnetic, which lowers it by 0.25 eV in r²SCAN, and it wasn't relaxed in that state. For the Co vacancy, in the perfect crystal: the final single point at its highest point in any direction may be in another electronic state than the one that was relaxed, or differ by its mesh. Its largest force is 0.56 eV/Å. r²SCAN gives CoSi moments here that are probably that functional's error, and which have moved its values at such interfaces by up to about 30%. So the other methods are the better guide.", "r²SCAN": -0.26, "PBEsol": -0.22, "RPBE": -0.21}, {"member": "coincidence interface of B20 CoSi(001) with TiN(001)", "note": "For the Co vacancy, at the interface: at its highest point along [100] the two sides have sheared by 0.4 Å, which one defect couldn't do to a wide interface, so that barrier may depend on the cell's width. For the Co vacancy, at the interface: in r²SCAN, the cell without the defect is magnetic, which may be an artefact. For the Co vacancy, at the interface: the final single point at its lowest form is magnetic, which lowers it by 0.14 eV in r²SCAN, and it wasn't relaxed in that state. For the Co vacancy, at the interface: the final single point at its highest point along [100] is magnetic, which lowers it by 0.17 eV in r²SCAN, and it wasn't relaxed in that state. For the Co vacancy, in the perfect crystal: the final single point at its highest point in any direction may be in another electronic state than the one that was relaxed, or differ by its mesh. Its largest force is 0.56 eV/Å. r²SCAN gives CoSi moments here that are probably that functional's error, and which have moved its values at such interfaces by up to about 30%. So the other methods are the better guide.", "r²SCAN": -0.15, "PBEsol": -0.08, "RPBE": -0.1}, {"member": "coincidence interface of B20 CoSi(001) with bcc Ta(110)", "note": "For the Co vacancy, at the interface: in r²SCAN, the cell without the defect is magnetic, which may be an artefact. For the Co vacancy, at the interface: the final single point at its lowest form is magnetic, which lowers it by 0.11 eV in r²SCAN, and it wasn't relaxed in that state. For the Co vacancy, at the interface: the final single point at its highest point along [100] is magnetic, which lowers it by 0.31 eV in r²SCAN, and it wasn't relaxed in that state. For the Co vacancy, in the perfect crystal: the final single point at its highest point in any direction may be in another electronic state than the one that was relaxed, or differ by its mesh. Its largest force is 0.56 eV/Å. r²SCAN gives CoSi moments here that are probably that functional's error, and which have moved its values at such interfaces by up to about 30%. So the other methods are the better guide.", "r²SCAN": -0.81, "PBEsol": -0.78, "RPBE": -0.68}, {"member": "coincidence interface of B20 CoSi(001) with two sheets of graphene", "note": "For the Co vacancy, at the interface: in r²SCAN+rVV10, the cell without the defect is magnetic, which may be an artefact. For the Co vacancy, at the interface: the final single point at its lowest form is magnetic, which lowers it by 0.63 eV in r²SCAN+rVV10, and it wasn't relaxed in that state. For the Co vacancy, at the interface: in RPBE+D4, the program warns that its dispersion energy at its highest point along [100] may not compare with other structures'. For the Co vacancy, at the interface: the final single point at its highest point along [100] is magnetic, which lowers it by 0.61 eV in r²SCAN+rVV10, and it wasn't relaxed in that state. For the Co vacancy, in the perfect crystal: the final single point at its highest point in any direction may be in another electronic state than the one that was relaxed, or differ by its mesh. Its largest force is 0.53 eV/Å. r²SCAN gives CoSi moments here that are probably that functional's error, and which have moved its values at such interfaces by up to about 30%. So the other methods are the better guide.", "r²SCAN+rVV10": -0.37, "rev-vdW-DF2": -0.54, "RPBE+D4": -0.68}], "agreement": {"margin": 0.05, "all methods": {"on_each_member's_sign": {"agree": 8, "disagree": 0}, "on_each_pair's_order": {"agree": 18, "disagree": 0, "too_close_to_tell": 3}}, "PBEsol against r²SCAN": {"on_each_member's_sign": {"agree": 7, "disagree": 0}, "on_each_pair's_order": {"agree": 19, "disagree": 0, "too_close_to_tell": 2}, "mean_difference": -0.00714, "mean_absolute_difference_as_percent_of_the_mean_size": 9.7, "mean_absolute_difference_in_changes_between_members_as_percent_of_their_mean_size": 22.0}, "RPBE against r²SCAN": {"on_each_member's_sign": {"agree": 7, "disagree": 0}, "on_each_pair's_order": {"agree": 18, "disagree": 0, "too_close_to_tell": 3}, "mean_difference": 0.05, "mean_absolute_difference_as_percent_of_the_mean_size": 10.9, "mean_absolute_difference_in_changes_between_members_as_percent_of_their_mean_size": 15.4}}}, {"quantity": "migration barrier in the easiest direction less the perfect crystal's, in eV", "methods_and_checks": [{"for": ["coincidence interface of B20 CoSi(001) with N-terminated TiN(111)", "coincidence interface of B20 CoSi(001) with Ru(0001)", "coincidence interface of B20 CoSi(001) with Ta-terminated WC-type TaN(0001)", "coincidence interface of B20 CoSi(001) with Ti(0001)", "coincidence interface of B20 CoSi(001) with Ti-terminated TiN(111)", "coincidence interface of B20 CoSi(001) with TiN(001)", "coincidence interface of B20 CoSi(001) with bcc Ta(110)"], "about": "r²SCAN forms and saddles in the DFT code, from a learned potential's search, with the other methods as single points on those structures, scaled to their own lattices. They're at 0 K, with one defect in a small periodic cell. Each migration barrier counts from the lowest state in its own cell, so an interface that binds the mover can have a higher one than the crystal and still carry more. A migration barrier leaves out the cost of forming the defect. Antisites weren't sought beside a guest, while one of the host's own defects stands for any small group that was found with that atom less or more. Guests weren't tried inside the liner or cap. This sort missed its lab check, of activation energies along wires' interfaces. Differences between liners or caps were off by 0.39 eV, or 128% of their measured size. Real liners and caps are often amorphous, and ours are crystals."}, {"for": ["coincidence interface of B20 CoSi(001) with two sheets of graphene"], "about": "r²SCAN+rVV10 forms and saddles in the DFT code, from a learned potential's search, with the other methods as single points on those structures, scaled to their own lattices. They're at 0 K, with one defect in a small periodic cell. Each migration barrier counts from the lowest state in its own cell, so an interface that binds the mover can have a higher one than the crystal and still carry more. A migration barrier leaves out the cost of forming the defect. Antisites weren't sought beside a guest, while one of the host's own defects stands for any small group that was found with that atom less or more. Guests weren't tried inside the liner or cap. This sort missed its lab check, of activation energies along wires' interfaces. Differences between liners or caps were off by 0.39 eV, or 128% of their measured size. Real liners and caps are often amorphous, and ours are crystals."}], "members": [{"member": "coincidence interface of B20 CoSi(001) with N-terminated TiN(111)", "note": "For the Co vacancy, at the interface: in r²SCAN, the cell without the defect is magnetic, which may be an artefact. For the Co vacancy, at the interface: the final single point at its lowest form is magnetic, which lowers it by 0.67 eV in r²SCAN, and it wasn't relaxed in that state. For the Co vacancy, at the interface: the final single point at its highest point along [100] is magnetic, which lowers it by 0.56 eV in r²SCAN, and it wasn't relaxed in that state. For the Co vacancy, in the perfect crystal: the final single point at its highest point in any direction may be in another electronic state than the one that was relaxed, or differ by its mesh. Its largest force is 0.56 eV/Å. r²SCAN gives CoSi moments here that are probably that functional's error, and which have moved its values at such interfaces by up to about 30%. So the other methods are the better guide.", "r²SCAN": -1.27, "PBEsol": -1.27, "RPBE": -1.24}, {"member": "coincidence interface of B20 CoSi(001) with Ru(0001)", "note": "For the Co vacancy, at the interface: in r²SCAN, the cell without the defect is magnetic, which may be an artefact. For the Co vacancy, at the interface: the final single point at its lowest form is magnetic, which lowers it by 0.28 eV in r²SCAN, and it wasn't relaxed in that state. For the Co vacancy, at the interface: the final single point at its highest point along [100] is magnetic, which lowers it by 0.37 eV in r²SCAN, and it wasn't relaxed in that state. For the Co vacancy, in the perfect crystal: the final single point at its highest point in any direction may be in another electronic state than the one that was relaxed, or differ by its mesh. Its largest force is 0.56 eV/Å. r²SCAN gives CoSi moments here that are probably that functional's error, and which have moved its values at such interfaces by up to about 30%. So the other methods are the better guide.", "r²SCAN": -1.01, "PBEsol": -0.71, "RPBE": -0.75}, {"member": "coincidence interface of B20 CoSi(001) with Ta-terminated WC-type TaN(0001)", "note": "For the Co vacancy, at the interface: in r²SCAN, the cell without the defect is magnetic, which may be an artefact. For the Co vacancy, at the interface: the final single point at its lowest form is magnetic, which lowers it by 0.27 eV in r²SCAN, and it wasn't relaxed in that state. For the Co vacancy, at the interface: the final single point at its highest point along [100] is magnetic, which lowers it by 0.47 eV in r²SCAN, and it wasn't relaxed in that state. For the Co vacancy, in the perfect crystal: the final single point at its highest point in any direction may be in another electronic state than the one that was relaxed, or differ by its mesh. Its largest force is 0.56 eV/Å. r²SCAN gives CoSi moments here that are probably that functional's error, and which have moved its values at such interfaces by up to about 30%. So the other methods are the better guide.", "r²SCAN": -0.6, "PBEsol": -0.28, "RPBE": -0.4}, {"member": "coincidence interface of B20 CoSi(001) with Ti(0001)", "note": "For the Co vacancy, at the interface: the host can rebuild around it into a structure that is 0.66 eV lower in r²SCAN, at the relaxations' settings. That was set aside, so its forms here are only metastable, and a route through rebuilt ones might have a lower top. For the Co vacancy, at the interface: in r²SCAN, the cell without the defect is magnetic, which may be an artefact. For the Co vacancy, at the interface: the final single point at its lowest form is magnetic, which lowers it by 0.19 eV in r²SCAN, and it wasn't relaxed in that state. For the Co vacancy, at the interface: the final single point at its highest point along [100] is magnetic, which lowers it by 0.19 eV in r²SCAN, and it wasn't relaxed in that state. For the Co vacancy, in the perfect crystal: the final single point at its highest point in any direction may be in another electronic state than the one that was relaxed, or differ by its mesh. Its largest force is 0.56 eV/Å. r²SCAN gives CoSi moments here that are probably that functional's error, and which have moved its values at such interfaces by up to about 30%. So the other methods are the better guide.", "r²SCAN": -0.82, "PBEsol": -0.69, "RPBE": -0.65}, {"member": "coincidence interface of B20 CoSi(001) with Ti-terminated TiN(111)", "note": "For the Co vacancy, at the interface: in r²SCAN, the cell without the defect is magnetic, which may be an artefact. For the Co vacancy, at the interface: the final single point at its lowest form is magnetic, which lowers it by 0.21 eV in r²SCAN, and it wasn't relaxed in that state. For the Co vacancy, at the interface: the final single point at its highest point along [100] is magnetic, which lowers it by 0.25 eV in r²SCAN, and it wasn't relaxed in that state. For the Co vacancy, in the perfect crystal: the final single point at its highest point in any direction may be in another electronic state than the one that was relaxed, or differ by its mesh. Its largest force is 0.56 eV/Å. r²SCAN gives CoSi moments here that are probably that functional's error, and which have moved its values at such interfaces by up to about 30%. So the other methods are the better guide.", "r²SCAN": -0.62, "PBEsol": -0.47, "RPBE": -0.53}, {"member": "coincidence interface of B20 CoSi(001) with TiN(001)", "note": "For the Co vacancy, at the interface: at its highest point along [100] the two sides have sheared by 0.4 Å, which one defect couldn't do to a wide interface, so that barrier may depend on the cell's width. For the Co vacancy, at the interface: in r²SCAN, the cell without the defect is magnetic, which may be an artefact. For the Co vacancy, at the interface: the final single point at its lowest form is magnetic, which lowers it by 0.14 eV in r²SCAN, and it wasn't relaxed in that state. For the Co vacancy, at the interface: the final single point at its highest point along [100] is magnetic, which lowers it by 0.17 eV in r²SCAN, and it wasn't relaxed in that state. For the Co vacancy, in the perfect crystal: the final single point at its highest point in any direction may be in another electronic state than the one that was relaxed, or differ by its mesh. Its largest force is 0.56 eV/Å. r²SCAN gives CoSi moments here that are probably that functional's error, and which have moved its values at such interfaces by up to about 30%. So the other methods are the better guide.", "r²SCAN": -1.11, "PBEsol": -1.42, "RPBE": -1.17}, {"member": "coincidence interface of B20 CoSi(001) with bcc Ta(110)", "note": "For the Co vacancy, at the interface: in r²SCAN, the cell without the defect is magnetic, which may be an artefact. For the Co vacancy, at the interface: the final single point at its lowest form is magnetic, which lowers it by 0.11 eV in r²SCAN, and it wasn't relaxed in that state. For the Co vacancy, at the interface: the final single point at its highest point along [100] is magnetic, which lowers it by 0.31 eV in r²SCAN, and it wasn't relaxed in that state. For the Co vacancy, in the perfect crystal: the final single point at its highest point in any direction may be in another electronic state than the one that was relaxed, or differ by its mesh. Its largest force is 0.56 eV/Å. r²SCAN gives CoSi moments here that are probably that functional's error, and which have moved its values at such interfaces by up to about 30%. So the other methods are the better guide.", "r²SCAN": -0.4, "PBEsol": -0.15, "RPBE": -0.27}, {"member": "coincidence interface of B20 CoSi(001) with two sheets of graphene", "note": "For the Co vacancy, at the interface: in r²SCAN+rVV10, the cell without the defect is magnetic, which may be an artefact. For the Co vacancy, at the interface: the final single point at its lowest form is magnetic, which lowers it by 0.63 eV in r²SCAN+rVV10, and it wasn't relaxed in that state. For the Co vacancy, at the interface: in RPBE+D4, the program warns that its dispersion energy at its highest point along [100] may not compare with other structures'. For the Co vacancy, at the interface: the final single point at its highest point along [100] is magnetic, which lowers it by 0.61 eV in r²SCAN+rVV10, and it wasn't relaxed in that state. For the Co vacancy, in the perfect crystal: the final single point at its highest point in any direction may be in another electronic state than the one that was relaxed, or differ by its mesh. Its largest force is 0.53 eV/Å. r²SCAN gives CoSi moments here that are probably that functional's error, and which have moved its values at such interfaces by up to about 30%. So the other methods are the better guide.", "r²SCAN+rVV10": -1.58, "rev-vdW-DF2": -1.31, "RPBE+D4": -1.37}], "agreement": {"margin": 0.05, "all methods": {"on_each_member's_sign": {"agree": 8, "disagree": 0}, "on_each_pair's_order": {"agree": 18, "disagree": 1, "too_close_to_tell": 2}}, "PBEsol against r²SCAN": {"on_each_member's_sign": {"agree": 7, "disagree": 0}, "on_each_pair's_order": {"agree": 18, "disagree": 1, "too_close_to_tell": 2}, "mean_difference": 0.12, "mean_absolute_difference_as_percent_of_the_mean_size": 25.0, "mean_absolute_difference_in_changes_between_members_as_percent_of_their_mean_size": 64.9}, "RPBE against r²SCAN": {"on_each_member's_sign": {"agree": 7, "disagree": 0}, "on_each_pair's_order": {"agree": 20, "disagree": 0, "too_close_to_tell": 1}, "mean_difference": 0.117, "mean_absolute_difference_as_percent_of_the_mean_size": 16.1, "mean_absolute_difference_in_changes_between_members_as_percent_of_their_mean_size": 34.3}}}, {"quantity": "activation energy of that mover's dilute flux in the easiest direction less the perfect crystal's, in eV (with the segregation energy counted)", "methods_and_checks": [{"for": ["coincidence interface of B20 CoSi(001) with N-terminated TiN(111)", "coincidence interface of B20 CoSi(001) with Ru(0001)", "coincidence interface of B20 CoSi(001) with Ta-terminated WC-type TaN(0001)", "coincidence interface of B20 CoSi(001) with Ti(0001)", "coincidence interface of B20 CoSi(001) with Ti-terminated TiN(111)", "coincidence interface of B20 CoSi(001) with TiN(001)", "coincidence interface of B20 CoSi(001) with bcc Ta(110)"], "about": "r²SCAN forms and saddles in the DFT code, from a learned potential's search, with the other methods as single points on those structures, scaled to their own lattices. They're at 0 K, with one defect in a small periodic cell. Each migration barrier counts from the lowest state in its own cell, so an interface that binds the mover can have a higher one than the crystal and still carry more. A migration barrier leaves out the cost of forming the defect. Antisites weren't sought beside a guest, while one of the host's own defects stands for any small group that was found with that atom less or more. Guests weren't tried inside the liner or cap. This sort missed its lab check, of activation energies along wires' interfaces. Differences between liners or caps were off by 0.39 eV, or 128% of their measured size. Real liners and caps are often amorphous, and ours are crystals. "}, {"for": ["coincidence interface of B20 CoSi(001) with two sheets of graphene"], "about": "r²SCAN+rVV10 forms and saddles in the DFT code, from a learned potential's search, with the other methods as single points on those structures, scaled to their own lattices. They're at 0 K, with one defect in a small periodic cell. Each migration barrier counts from the lowest state in its own cell, so an interface that binds the mover can have a higher one than the crystal and still carry more. A migration barrier leaves out the cost of forming the defect. Antisites weren't sought beside a guest, while one of the host's own defects stands for any small group that was found with that atom less or more. Guests weren't tried inside the liner or cap. This sort missed its lab check, of activation energies along wires' interfaces. Differences between liners or caps were off by 0.39 eV, or 128% of their measured size. Real liners and caps are often amorphous, and ours are crystals. "}], "members": [{"member": "coincidence interface of B20 CoSi(001) with N-terminated TiN(111)", "note": "For the Co vacancy, at the interface: in r²SCAN, the cell without the defect is magnetic, which may be an artefact. For the Co vacancy, at the interface: the final single point at its lowest form is magnetic, which lowers it by 0.67 eV in r²SCAN, and it wasn't relaxed in that state. For the Co vacancy, at the interface: the final single point at its highest point along [100] is magnetic, which lowers it by 0.56 eV in r²SCAN, and it wasn't relaxed in that state. For the Co vacancy, in the perfect crystal: the final single point at its highest point in any direction may be in another electronic state than the one that was relaxed, or differ by its mesh. Its largest force is 0.56 eV/Å. r²SCAN gives CoSi moments here that are probably that functional's error, and which have moved its values at such interfaces by up to about 30%. So the other methods are the better guide.", "r²SCAN": -2.09, "PBEsol": -2.09, "RPBE": -1.99}, {"member": "coincidence interface of B20 CoSi(001) with Ru(0001)", "note": "For the Co vacancy, at the interface: in r²SCAN, the cell without the defect is magnetic, which may be an artefact. For the Co vacancy, at the interface: the final single point at its lowest form is magnetic, which lowers it by 0.28 eV in r²SCAN, and it wasn't relaxed in that state. For the Co vacancy, at the interface: the final single point at its highest point along [100] is magnetic, which lowers it by 0.37 eV in r²SCAN, and it wasn't relaxed in that state. For the Co vacancy, in the perfect crystal: the final single point at its highest point in any direction may be in another electronic state than the one that was relaxed, or differ by its mesh. Its largest force is 0.56 eV/Å. r²SCAN gives CoSi moments here that are probably that functional's error, and which have moved its values at such interfaces by up to about 30%. So the other methods are the better guide.", "r²SCAN": -1.67, "PBEsol": -1.4, "RPBE": -1.38}, {"member": "coincidence interface of B20 CoSi(001) with Ta-terminated WC-type TaN(0001)", "note": "For the Co vacancy, at the interface: in r²SCAN, the cell without the defect is magnetic, which may be an artefact. For the Co vacancy, at the interface: the final single point at its lowest form is magnetic, which lowers it by 0.27 eV in r²SCAN, and it wasn't relaxed in that state. For the Co vacancy, at the interface: the final single point at its highest point along [100] is magnetic, which lowers it by 0.47 eV in r²SCAN, and it wasn't relaxed in that state. For the Co vacancy, in the perfect crystal: the final single point at its highest point in any direction may be in another electronic state than the one that was relaxed, or differ by its mesh. Its largest force is 0.56 eV/Å. r²SCAN gives CoSi moments here that are probably that functional's error, and which have moved its values at such interfaces by up to about 30%. So the other methods are the better guide.", "r²SCAN": -0.98, "PBEsol": -0.73, "RPBE": -0.75}, {"member": "coincidence interface of B20 CoSi(001) with Ti(0001)", "note": "For the Co vacancy, at the interface: the host can rebuild around it into a structure that is 0.66 eV lower in r²SCAN, at the relaxations' settings. That was set aside, so its forms here are only metastable, and a route through rebuilt ones might have a lower top. For the Co vacancy, at the interface: in r²SCAN, the cell without the defect is magnetic, which may be an artefact. For the Co vacancy, at the interface: the final single point at its lowest form is magnetic, which lowers it by 0.19 eV in r²SCAN, and it wasn't relaxed in that state. For the Co vacancy, at the interface: the final single point at its highest point along [100] is magnetic, which lowers it by 0.19 eV in r²SCAN, and it wasn't relaxed in that state. For the Co vacancy, in the perfect crystal: the final single point at its highest point in any direction may be in another electronic state than the one that was relaxed, or differ by its mesh. Its largest force is 0.56 eV/Å. r²SCAN gives CoSi moments here that are probably that functional's error, and which have moved its values at such interfaces by up to about 30%. So the other methods are the better guide.", "r²SCAN": -1.14, "PBEsol": -1.1, "RPBE": -0.98}, {"member": "coincidence interface of B20 CoSi(001) with Ti-terminated TiN(111)", "note": "For the Co vacancy, at the interface: in r²SCAN, the cell without the defect is magnetic, which may be an artefact. For the Co vacancy, at the interface: the final single point at its lowest form is magnetic, which lowers it by 0.21 eV in r²SCAN, and it wasn't relaxed in that state. For the Co vacancy, at the interface: the final single point at its highest point along [100] is magnetic, which lowers it by 0.25 eV in r²SCAN, and it wasn't relaxed in that state. For the Co vacancy, in the perfect crystal: the final single point at its highest point in any direction may be in another electronic state than the one that was relaxed, or differ by its mesh. Its largest force is 0.56 eV/Å. r²SCAN gives CoSi moments here that are probably that functional's error, and which have moved its values at such interfaces by up to about 30%. So the other methods are the better guide.", "r²SCAN": -0.89, "PBEsol": -0.7, "RPBE": -0.73}, {"member": "coincidence interface of B20 CoSi(001) with TiN(001)", "note": "For the Co vacancy, at the interface: at its highest point along [100] the two sides have sheared by 0.4 Å, which one defect couldn't do to a wide interface, so that barrier may depend on the cell's width. For the Co vacancy, at the interface: in r²SCAN, the cell without the defect is magnetic, which may be an artefact. For the Co vacancy, at the interface: the final single point at its lowest form is magnetic, which lowers it by 0.14 eV in r²SCAN, and it wasn't relaxed in that state. For the Co vacancy, at the interface: the final single point at its highest point along [100] is magnetic, which lowers it by 0.17 eV in r²SCAN, and it wasn't relaxed in that state. For the Co vacancy, in the perfect crystal: the final single point at its highest point in any direction may be in another electronic state than the one that was relaxed, or differ by its mesh. Its largest force is 0.56 eV/Å. r²SCAN gives CoSi moments here that are probably that functional's error, and which have moved its values at such interfaces by up to about 30%. So the other methods are the better guide.", "r²SCAN": -1.26, "PBEsol": -1.5, "RPBE": -1.26}, {"member": "coincidence interface of B20 CoSi(001) with bcc Ta(110)", "note": "For the Co vacancy, at the interface: in r²SCAN, the cell without the defect is magnetic, which may be an artefact. For the Co vacancy, at the interface: the final single point at its lowest form is magnetic, which lowers it by 0.11 eV in r²SCAN, and it wasn't relaxed in that state. For the Co vacancy, at the interface: the final single point at its highest point along [100] is magnetic, which lowers it by 0.31 eV in r²SCAN, and it wasn't relaxed in that state. For the Co vacancy, in the perfect crystal: the final single point at its highest point in any direction may be in another electronic state than the one that was relaxed, or differ by its mesh. Its largest force is 0.56 eV/Å. r²SCAN gives CoSi moments here that are probably that functional's error, and which have moved its values at such interfaces by up to about 30%. So the other methods are the better guide.", "r²SCAN": -1.21, "PBEsol": -0.94, "RPBE": -0.95}, {"member": "coincidence interface of B20 CoSi(001) with two sheets of graphene", "note": "For the Co vacancy, at the interface: in r²SCAN+rVV10, the cell without the defect is magnetic, which may be an artefact. For the Co vacancy, at the interface: the final single point at its lowest form is magnetic, which lowers it by 0.63 eV in r²SCAN+rVV10, and it wasn't relaxed in that state. For the Co vacancy, at the interface: in RPBE+D4, the program warns that its dispersion energy at its highest point along [100] may not compare with other structures'. For the Co vacancy, at the interface: the final single point at its highest point along [100] is magnetic, which lowers it by 0.61 eV in r²SCAN+rVV10, and it wasn't relaxed in that state. For the Co vacancy, in the perfect crystal: the final single point at its highest point in any direction may be in another electronic state than the one that was relaxed, or differ by its mesh. Its largest force is 0.53 eV/Å. r²SCAN gives CoSi moments here that are probably that functional's error, and which have moved its values at such interfaces by up to about 30%. So the other methods are the better guide.", "r²SCAN+rVV10": -1.95, "rev-vdW-DF2": -1.85, "RPBE+D4": -2.05}], "agreement": {"margin": 0.05, "all methods": {"on_each_member's_sign": {"agree": 8, "disagree": 0}, "on_each_pair's_order": {"agree": 17, "disagree": 2, "too_close_to_tell": 2}}, "PBEsol against r²SCAN": {"on_each_member's_sign": {"agree": 7, "disagree": 0}, "on_each_pair's_order": {"agree": 17, "disagree": 2, "too_close_to_tell": 2}, "mean_difference": 0.111, "mean_absolute_difference_as_percent_of_the_mean_size": 13.6, "mean_absolute_difference_in_changes_between_members_as_percent_of_their_mean_size": 44.7}, "RPBE against r²SCAN": {"on_each_member's_sign": {"agree": 7, "disagree": 0}, "on_each_pair's_order": {"agree": 18, "disagree": 0, "too_close_to_tell": 3}, "mean_difference": 0.171, "mean_absolute_difference_as_percent_of_the_mean_size": 13.0, "mean_absolute_difference_in_changes_between_members_as_percent_of_their_mean_size": 24.7}}}]}